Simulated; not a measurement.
{"formula": "YPSe", "space_group": "Pnma", "property": "Bader charges", "method": {"name": "r²SCAN, with Bader's analysis of the density", "program": "our DFT code", "known_error": "In our tests on over 100 crystals, our DFT code's and VASP's mean charges of an element differed by 0.01 e in the median, and by about 0.3 e at most, in perchlorates, where our DFT code's match a calculation with all the electrons."}, "notes": ["A Bader charge is not an oxidation state: in a salt it's usually smaller, and in an alloy it also counts how the atoms share the space.", "Our own script averages the atoms' charges, and gives any maximum of the density on a bond between two like atoms of a non-metal or metalloid to those atoms.", "Electrons between the atoms, as in an electride, count as an atom's unless the density has a maximum there."], "caution": "The crystal's structure or ground state is in some doubt; see the notes after the results.", "values": {"mean_charges_e": {"Y": 1.89, "P": -0.62, "Se": -1.26}, "mean_basin_volumes_Å3": {"Y": 14.4, "P": 21.7, "Se": 27.9}}, "structure": {"cell": {"a": 17.418, "b": 3.774, "c": 3.895}, "sites": [["Y", "4c", 0.1348, 0.25, 0.2166], ["P", "4c", 0.0037, 0.25, 0.682], ["Se", "4c", 0.3131, 0.25, 0.2195]], "relaxed_in": "r²SCAN", "starting_structure": "a guess, made by putting other elements into another crystal's structure, and relaxing or resizing it with learned potentials"}, "ground_state": {"method": "r²SCAN", "program": "our DFT code", "energy_above_hull_meV_per_atom": 28, "magnetic_order": "none"}, "notes_on_the_results": {"notes": ["The remaining notes are on the crystal's structure and ground state.", "The crystal lies 28 meV per atom above another structure of this formula, one built by analogy with a form of YPS, in space group Pnma too but with its atoms arranged differently.", "The ground state's bands, in r²SCAN, touch or overlap only slightly, and that functional can close a real gap."]}, "run_times": {"this_property": ["Our DFT code, r²SCAN single point with Bader charges (12 atoms, 160 k-points): 20 s on 4 vCPUs (AMD EPYC)."]}}